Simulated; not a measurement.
{"capacitor": "A film of wurtzite Al₀.₆₇Sc₀.₃₃N (0001), 8 cation planes thick, at the polar bulk's lattice, between Ti-ended TiN(111) electrodes, polarised upwards, with one N vacancy in the outermost layer at the bottom face", "model": "It's a periodic stack at 0 K, which starts as one domain with abrupt, coherent interfaces, though the search may move their outermost anions. One slab of the electrode joins the film's top to the next image's bottom, which shorts the capacitor. The cell's area is 55.3 Å², each plane has 6 of the film's cations, and the electrodes are strained onto it. The alloy is one ordered arrangement, with the same composition in every layer, and its rarer cations in zigzag chains of neighbours across the film, so its gap can differ from a random alloy's. Unless a change is named, the film starts stoichiometric, in whole bilayers. Polarisation is counted from the flat, layered form's, so it points to the metal-polar face.", "method": "Plane-wave PAW DFT in VASP 6.6.1 at 520 eV, with 3 irreducible k-points, Gaussian smearing of 0.15 eV and no spin. For each face the learned potential PET-MAD proposed structures, from a basin-hopping search of the registry and the outermost atoms' places, at one orientation of the electrode. Where it found several low ones, they were ranked by three DFT steps each, in a film of 6 cation planes whose middle was held as in the bulk. The whole stack's atoms and its third cell vector were then relaxed in r²SCAN+rVV10, with PET-MAD proposing the steps. Every other method is a single point on that structure. In that relaxed stack PET-MAD tried 6 anions to take. After three DFT steps its best starts had 0.00 eV, 0.09 eV and 0.00 eV (from the unrelaxed site) over the one that was relaxed in r²SCAN+rVV10, as a neutral cell. The defect repeats every 55 Å² (1.8×10¹⁴ cm⁻²), with its nearest image 5.6 Å away. A defect can trade electrons with the electrodes, and a charged one is then a sheet of charge, which can cost more than a dilute one would. The N goes to N₂ at 0 K, with no zero-point energy or correction of the molecule's binding. Where atoms took each other's sites, the defect is given where it ended. The emptied site is carried with the cation planes beside it. The bands' shifts are those of the electrostatic potential at the cations. A barrier is the distance from the Fermi level to the film's band edge, extrapolated to its outermost cations along the straight line of the electrostatic potential at its middle's atoms, whose slope is the field. In a polar (001) fluorite that line is fitted with a tail from each face, which falls to 31% a plane, so its field is the one that the middle would have without the faces' distortions. r²SCAN+rVV10's edges are those of a crystal that repeats the film's middle, on a Γ-centred mesh and without spin–orbit coupling. A layer's offset is null where it lacks a fifth or more of the bulk's anions.", "known_errors": "These energies have no measured values to be checked against. Faces of nearly the same energy can have very different barriers, and the search can miss a lower one. Between HfO₂, Hf₀.₅Zr₀.₅O₂ and ZrO₂ on one electrode, beyond the usual shift between those films, 30% of the barriers differed by over 0.25 eV (14% of their mean), and the worst by 2.5 eV, which can reverse the change on switching. So such a difference may come from the face that was found, and not from the film or electrode.", "numerical_checks": "The relaxation took 4 DFT points, and left a largest force of 0.018 eV/Å. A single point with spin ended with no moment over 0.05 µB.", "doubts": ["The electrode is strained by up to 5.6%."], "the_film's_bulk": {"lattice": "stress-free", "atoms_in_its_cell": 12, "that_cell's_r²SCAN+rVV10_edges_A": [5.636, 5.657, 4.96], "angles_deg": [90.0, 90.0, 119.9], "gaps_eV": {"r²SCAN+rVV10": 3.28, "PBEsol": 2.8, "LDA": 2.75, "RPBE": 2.94, "TASK": 3.93, "HSE06": 4.2}, "the_polar_phase's_r²SCAN+rVV10_polarisation_across_the_film_uC_per_cm2": 106.3, "its_PBEsol_optical_permittivity": 5.7}, "the_electrodes": {"crystal": "rock-salt TiN", "face": "Ti-ended TiN(111)", "r²SCAN+rVV10_bulk_a_b_c_A": [4.222, 4.222, 4.222], "principal_strains_to_fit_the_film_percent": [-5.1, -5.6], "atomic_planes": 7, "atoms_in_its_first_plane": {"Ti": 8}}, "energy_to_make_it_eV": {"r²SCAN+rVV10": 3.5, "PBEsol": 3.08, "LDA": 3.56, "RPBE": 2.51, "the_methods_agree_in_sign": "yes", "PBEsol_on_a_finer_k-mesh": 3.08}, "without_the_defect": {"outcome": "It stays polar, with 106% of the bulk's polarisation across its middle.", "r²SCAN+rVV10_barriers_at_the_bottom_and_top_eV": {"for_electrons": [0.73, 1.78], "for_holes": [2.67, 1.62]}, "r²SCAN+rVV10_upward_field_MV_per_cm": 6.0}, "r²SCAN+rVV10_surroundings": {"the_emptied_site": {"height_above_the_bottom_cation_plane_A": -0.2, "its_nearest_atoms_before_A": "Al 1.86; Al 1.87; Sc 2.08; Ti 2.21; Sc 2.56; N 2.92; N 2.92", "and_after_A": "Al 1.76; Al 1.76; Sc 2.02; Ti 2.19; Sc 2.67; N 2.85; N 2.85"}, "electrons_that_the_electrode's_own_atoms_gain_at_the_bottom_and_top_by_Bader": [0.15, -0.01], "cation_planes_from_the_bottom": {"height_A": [0.0, 2.49, 4.98, 7.47, 9.98, 12.48, 14.96, 17.48], "cations'_offset_above_their_layer's_anions_A": [0.65, 0.54, 0.53, 0.54, 0.54, 0.54, 0.53, 0.57], "that_offset_in_the_bulk_A": [0.5, 0.5, 0.5, 0.5, 0.5, 0.5, 0.5, 0.5], "states_at_the_Fermi_level_per_eV_and_cation": [0.082, 0.011, 0.0015, 0.00023, 0.00021, 0.00093, 0.006, 0.022], "cations'_mean_Bader_charge_e": [1.81, 2.22, 2.23, 2.23, 2.23, 2.23, 2.22, 1.74], "that_offset_without_the_defect_A": [0.63, 0.53, 0.53, 0.54, 0.54, 0.54, 0.53, 0.56], "the_defect's_shift_of_the_bands_against_the_Fermi_level_eV": [0.09, -0.07, -0.08, -0.05, -0.03, -0.02, -0.01, 0.0]}}, "r²SCAN+rVV10_structure": {"formula": "Sc16N71Al32Ti32", "cell_A": [[5.636, 0.0, 0.0], [0.0, 9.81, 0.0], [0.099, -4.884, 29.949]], "only_these_atoms_are_printed": "those within 4.5 Å of the defect", "the_emptied_site_x_y_z_A": [4.77, 4.91, -0.2], "atoms_x_y_z_A": "N 0.37 4.06 -3.62; N 4.63 6.53 -3.61; N 3.19 4.11 -3.61; Ti 0.37 2.42 -2.43; Ti 0.39 7.39 -2.43; Ti 1.74 4.90 -2.41; Ti 3.21 7.28 -2.39; Ti 4.62 4.89 -2.39; Ti 3.23 2.53 -2.38; N 4.55 8.17 -0.83; N 4.55 1.67 -0.81; N 1.75 3.10 -0.80; N 1.75 6.69 -0.78; Al 5.52 6.50 -0.09; Al 5.51 3.31 -0.08; Sc 2.76 4.91 0.02; Al 2.79 8.15 0.03; Al 2.79 1.66 0.04; N 0.08 3.13 1.80; N 0.08 6.70 1.80; N 2.92 7.98 1.87; N 2.92 1.84 1.88; N 2.68 4.91 2.17; Sc 4.77 4.91 2.47; Al 1.85 6.59 2.51; Al 1.85 3.23 2.52; Al 4.68 8.10 2.53; Al 4.68 1.72 2.54"}, "run_times": ["r²SCAN+rVV10 relaxation of the film's bulk crystal in VASP (12 atoms): 1,844 s on 32 vCPUs (AMD EPYC).", "r²SCAN+rVV10, PBEsol, LDA, RPBE, TASK band edges of the film's bulk crystal in VASP (12 atoms): 82 s on 32 vCPUs (Intel Xeon).", "HSE06 band edges of the film's bulk crystal in VASP (12 atoms): 927 s on 32 vCPUs (AMD EPYC).", "r²SCAN+rVV10 Berry phases and PBEsol optical permittivity of the film's bulk crystal in VASP (12 atoms): 672 s on 32 vCPUs (AMD EPYC).", "r²SCAN+rVV10 relaxation of an electrode's bulk crystal in VASP (8 atoms): 752 s on 16 vCPUs (AMD EPYC).", "r²SCAN+rVV10 relaxation and single points of a molecule in VASP (2 atoms): 178 s on 16 vCPUs (AMD EPYC).", "search for an interface's structure with the learned potential PET-MAD, 2 runs (104 atoms): 495 to 572 s each on 32 vCPUs (AMD EPYC, Intel Xeon).", "first relaxation of a capacitor with the learned potential PET-MAD, 5 runs (128 to 152 atoms): 16 to 29 s each on 8 vCPUs (AMD EPYC).", "r²SCAN+rVV10 relaxation of a capacitor in VASP, with steps from PET-MAD, 8 runs (128 to 152 atoms): 1,398 to 4,307 s each on 32 vCPUs (AMD EPYC, Intel Xeon).", "search for a defect's site with the learned potential PET-MAD (152 atoms): 67 s on 32 vCPUs (AMD EPYC).", "r²SCAN+rVV10 single point of a capacitor in VASP, with Bader charges by critic2, 2 runs (151 to 152 atoms): 1,287 to 1,313 s each on 32 vCPUs (AMD EPYC, Intel Xeon).", "PBEsol, LDA, RPBE single points of a capacitor in VASP, 2 runs (151 to 152 atoms): 909 to 1,379 s each on 32 vCPUs (AMD EPYC, Intel Xeon).", "PBEsol single point of a capacitor in VASP, 2 runs (151 to 152 atoms): 941 to 1,103 s each on 32 vCPUs (Intel Xeon).", "r²SCAN+rVV10 single point of a capacitor with spin in VASP, 2 runs (151 to 152 atoms): 2,443 to 2,664 s each on 32 vCPUs (AMD EPYC, Intel Xeon).", "TASK single point of a capacitor in VASP (152 atoms): 976 s on 32 vCPUs (AMD EPYC).", "r²SCAN+rVV10 band edges and Berry phase of a crystal that repeats the film's middle in VASP (12 atoms): 92 s on 32 vCPUs (AMD EPYC)."]}